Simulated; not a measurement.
{"formula": "Ra3NBr3", "space_group": "C2/m", "property": "orbital make-up of the electronic states", "method": {"name": "r²SCAN+rVV10, with Löwdin's projections of the states", "program": "our DFT code", "known_error": "In our tests on 61 crystals, our DFT code and VASP agreed within 0.05 eV on a centre and 1 point on a share nine times in ten, but another choice of orbitals often changes a share by 10 to 60% of itself, and typically moves a centre by 0.1 eV, or by 0.3 for an early metal's d and 0.7 for a metal's p."}, "notes": ["Our DFT code projects the states on free atoms' orbitals, made orthogonal by Löwdin's method, and our own script averages over energy, so counts and shares are approximate.", "A shell's centre is the mean energy of the middle 80% of its filled states, over all its element's atoms, and its marks are the means around their 10% and 90% points. Its count includes its share of the bonds, so a formally empty shell has one too.", "What a shell has below the lowest energy that is counted, as in the 2s bands of N, O and F, is left out, so its count can be short.", "Energies are from the valence-band top, and states are counted down to −12 eV. A shell may have gaps between its marks, so its centre is a mean and needn't be a level. Weight in a distant band can pull a mark far out, and the centre too.", "The shares of the highest filled and the lowest empty state are means over any states that are degenerate with them. Those within 0.3 eV can differ, since a flatter band nearby can outweigh that state.", "The empty d shell of Ra is projected on for the shares, and not for the counts.", "The d shell of Ra is wide enough to take in part of the neighbours' states, so its weight in the filled states can be too high.", "These states are calculated without spin–orbit coupling, which would split Br 4p.", "The remaining notes are on the crystal's structure and ground state.", "Nearly all the compounds of Ra from which the hull is built are copies of like elements' compounds, so a missing competing phase is likelier than usual.", "The gap in r²SCAN+rVV10 is typically 20 to 30% too narrow, by our tests."], "caution": "Some of these results are doubtful; see the notes after them.", "structure": {"cell": {"a": 9.293, "b": 13.995, "c": 8.358, "beta": 101.71}, "sites": [["Ra", "4i", 0.1078, 0, 0.3308], ["Ra", "8j", 0.2053, 0.3546, 0.2218], ["N", "4i", 0.1727, 0, 0.6522], ["Br", "4g", 0, 0.1632, 0], ["Br", "4h", 0, 0.2553, 0.5], ["Br", "4i", 0.3924, 0, 0.1442]], "relaxed_in": "r²SCAN+rVV10", "starting_structure": "a guess, made by putting other elements into another crystal's structure, with its cell estimated from like compounds, by learned potentials and a fit to DFT's volumes"}, "values": {"filled_shells": {"N 2p": {"electrons_per_atom": 5.0, "centre_eV": -0.26, "lower_mark_eV": -2.9, "upper_mark_eV": -0.1}, "Br 4p": {"electrons_per_atom": 5.8, "centre_eV": -3.86, "lower_mark_eV": -4.4, "upper_mark_eV": -3.3}}, "shares_within_0.3_eV_of_the_valence_band_top_percent": {"N 2p": 65, "Ra 6d": 22, "Br 4p": 3, "the rest": 10}, "shares_within_0.3_eV_of_the_conduction_band_bottom_percent": {"Ra 6d": 11, "Br 4p": 2, "N 2p": 1, "the rest": 85}, "shares_of_the_highest_filled_state_percent": {"N 2p": 64, "Ra 6d": 18, "Br 4p": 7, "the rest": 11}, "shares_of_the_lowest_empty_state_percent": {"Ra 6d": 10, "N 2p": 1, "the rest": 90}}, "ground_state": {"method": "r²SCAN+rVV10", "program": "our DFT code", "energy_above_hull_meV_per_atom": 30, "magnetic_order": "none"}, "notes_on_the_results": {"notes": ["The rest of the states lies in shells that aren't named, such as most elements' outer s, or in no orbital, as between the atoms. At the conduction-band bottom it is so large that the named shells are a poor description. Most metals' empty p shells aren't projected on, so their neighbours' counts and shares take in part of that weight."]}, "run_times": {"this_property": ["Our DFT code, r²SCAN+rVV10 single point with density of states, 2 runs (14 atoms, 48 k-points, 448-point k-mesh for the density of states): 1.9 to 2.0 min each on 16 vCPUs (Intel Xeon).", "Of these, the runs added for the analysis of the shells (methods run: r²SCAN+rVV10) used 32 vCPU-minutes.", "Of these, the runs added for the analysis of the band edges (methods run: r²SCAN+rVV10) used 30 vCPU-minutes.", "A calculation may also rest on runs that weren't added for it."]}}